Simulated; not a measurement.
{"formula": "La8CO4N3", "space_group": "R-3m", "property": "plasma frequency and Fermi velocity", "method": {"name": "r²SCAN", "program": "The DFT code and BoltzTraP2 26.3.1", "known_error": "In our tests on 28 metals, its plasma frequencies missed the measured ones by 13% in the median and were mostly too high, most of all in the magnets Fe and FeSn, at 1.7 and 2.6 times the measured."}, "notes": ["BoltzTraP2 interpolated the bands from 1469 irreducible k-points. The sums over the Fermi surface are at 300 K, without spin–orbit coupling. The plasma frequency is Drude's, unscreened. All electrons are taken to have one mean free path λ, which isn't calculated. Correlations that make electrons heavier are left out."], "values": {"plasma_frequency_eV": 4.59, "rms_fermi_velocity_1e5_m_per_s": 7.6, "resistivity_times_mean_free_path_1e-16_ohm_m2": 17.8, "lowest_plasma_frequency_eV": 4.57, "highest_plasma_frequency_eV": 4.61, "resistivity_times_mean_free_path_along_best_axis_1e-16_ohm_m2": 17.8, "resistivity_times_mean_free_path_along_worst_axis_1e-16_ohm_m2": 18.0}, "structure": {"cell": {"a": 7.437, "c": 18.157}, "sites": [["La", "6c", 0, 0, 0.2524], ["La", "18h", 0.1671, 0.8329, 0.0821], ["C", "3a", 0, 0, 0], ["O", "3b", 0, 0, 0.5], ["O", "9d", 0.5, 0, 0.5], ["N", "9e", 0.5, 0, 0]], "relaxed_in": "r²SCAN", "starting_structure": "a guess, made by putting other elements into another crystal's structure, and relaxing or resizing it with learned potentials"}, "ground_state": {"method": "r²SCAN", "program": "dft", "energy_above_hull_meV_per_atom": 6, "magnetic_order": "none"}, "notes_on_the_results": {"notes": ["The plasma frequency is 4.61 eV in the ab plane and 4.57 along c, with a root mean square of 4.59. On their own k-mesh, these sums have 0.25 states per eV and atom at the Fermi level.", "The resistivity times λ is 17.8 × 10⁻¹⁶ Ω m² in the ab plane and 18.0 along c, with a harmonic mean of 17.8."]}, "run_times": {"this_property": ["r²SCAN single point with band energies, 10 runs (16 atoms, 196 k-points): from 13 s (bands at 44 k-points) to 55 s (bands at 735 k-points) on 16 vCPUs (AMD EPYC), summing to 6.0 min.", "BoltzTraP2, band interpolation and Boltzmann transport, 5 runs (16 atoms, 4 bands): from 5 s (44 irreducible k-points) to 13 s (1,469 irreducible k-points) on 4 vCPUs (Intel Xeon), summing to 34 s.", "Together these used 99 vCPU-minutes."]}}